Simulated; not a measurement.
{"material": "P3₂21 SiO₂(10-10) on Pca2₁ Bi₂MoO₆(120)", "family": "junctions of semiconductors and insulators", "design": {"substrate": "Bi2MoO6", "film": "SiO2", "fit": 1}, "method": "One abrupt interface between two stoichiometric slabs in vacuum, at 0 K, with the film strained to the substrate. Indices are on the axes of each space group's standard setting. Each crystal was relaxed beforehand in r²SCAN+rVV10 in VASP. The learned potential PET-MAD ranked its faces and endings, and with D3 chose the arrangement, and but for magnetic metals and some other magnets set the film's thinning and inner displacements and each slab's far face, which DFT holds as they are. r²SCAN+rVV10 in our DFT code (PAW, 480 eV, dipole correction) relaxed up to 6 Å on each side of the interface, and the same atoms of each slab alone, for up to three pairs of endings. The values are those of the pair with the highest work of separation less the cost of its two cuts, which is the potential's less what the bare slabs gain in DFT. That pair's bare film is then compared, by its shape, with a table, made once beforehand, of the substrates that this library's calculations relaxed for the same cut of its face. Here the most like of them lies clearly above the lowest in a cell that tiles this one, of those with no more paired anions. So the film is also started from that lowest slab, strained to fit, and relaxed and run in the same way as the search's. It ends 0.69 J/m² lower, so the work of separation, the film's bare levels and the dipole are that film's. The field that carries the film's band edges to the interface in the joined cell is still fitted with the search's own film. Band edges are those of the unstrained bulk crystals in HSE06, plus any spin–orbit shift, lined up by the atoms' potentials in each slab's middle, and followed to the interface along any field there. The spin–orbit shifts of Bi₂MoO₆ are HSE06's own, on that build. They're how far the whole zone's edges move, against the mean potential, when the coupling is turned on.", "check_against_measurements": {"summary": "The valence offsets were compared with published measurements on 103 pairs, whatever face was measured, and the conduction offsets on 40, many of them derived from measured gaps. They were 0.91 and 0.93 eV off (root mean square). Half of the valence offsets were within 0.38 eV, but 19 missed by over 1 eV, and the worst by 3.9 eV. Sorted afterwards, those with a face that is said to be made neutral by a partly filled plane, or with a warning of a field, did no better than predicting no change, and those with a gap of over 6 eV were about 1.2 eV off. The work and the dipole are unchecked. About a fifth of the library was added after this comparison: most of its magnets, ordered alloys and semimetals, every crystal of over 24 atoms, and those with Pr, Nd or a noble gas.", "properties": {"valence offset": {"bar": "missed, with a mean error in a change of 0.92 eV, against a bar of 0.35 and 1.76 for predicting no change", "least_change_taken_as_resolved": "0.95 eV"}, "conduction offset": {"bar": "missed, with a mean error in a change of 0.70 eV, against a bar of 0.35 and 1.42 for predicting no change", "least_change_taken_as_resolved": "0.95 eV"}}}, "warnings": ["Only those faces of Bi₂MoO₆ that have small cells were tried, so it may have one of lower energy.", "Nothing tests how far the two crystals would react in time, or whether this interface could be grown. Other faces, endings or oxygen contents can give very different values."], "caution": "Some of these results are doubtful; see the notes after them.", "substrate": {"formula": "Bi2MoO6", "space_group": "Pca2_1", "lattice_lengths_A": [5.474, 16.184, 5.473], "face": "(120)", "cells_in_the_ending": 1, "outer_planes_before_relaxing": "O₂, Mo at 1.0 Å, Bi₂O at 1.7 Å, O₇ at 2.1 Å (the cut goes through a plane of O₉, and leaves it partly filled, with O₂)", "on_the_relaxed_bare_face": "each element's outermost atom lies at a depth of 0.0 Å for O, 1.1 Å for Mo and 2.0 Å for Bi", "hse06_gap_eV": 3.04, "r2scan_rvv10_gap_without_spin_orbit_coupling_eV": 2.25, "spin_orbit_coupling_included": true, "bare_ionisation_energy_eV": 7.7, "bare_electron_affinity_eV": 4.66}, "film": {"formula": "SiO2", "space_group": "P3_221", "lattice_lengths_A": [4.874, 4.874, 5.383], "face": "(10-10)", "cells_in_the_ending": 1, "outer_planes_before_relaxing": "O, SiO at 0.7 Å, SiO at 1.2 Å, O at 1.9 Å", "on_the_relaxed_bare_face": "each element's outermost atom lies at a depth of 0.0 Å for O and 0.7 Å for Si", "note": "The lattice lengths are the unstrained crystal's, and the bare levels the strained film's.", "hse06_gap_eV": 7.86, "r2scan_rvv10_gap_without_spin_orbit_coupling_eV": 6.59, "spin_orbit_coupling_included": false, "bare_ionisation_energy_eV": 9.0, "bare_electron_affinity_eV": 1.13}, "fit": "4 cells of SiO₂(10-10) on 1 of Bi₂MoO₆(120), in 106.9 Å² and 324 atoms; the film is strained by +1.7% and +0.2% in the plane and −0.4% along its normal", "values": {"valence_offset_eV": -1.14, "conduction_offset_eV": 3.68, "work_of_separation_J_per_m2": 1.66, "shortest_distance_across_A": 1.63, "interface_dipole_eV": 0.15, "alignment": "straddling (type I), with the lower conduction edge in Bi₂MoO₆ and the higher valence edge in Bi₂MoO₆"}, "standard_errors": {}, "definitions": {"valence_offset_eV": "The film's valence edge less the substrate's.", "conduction_offset_eV": "The film's conduction edge less the substrate's.", "work_of_separation_J_per_m2": "The energy to part the interface into two relaxed slabs, with the film still strained.", "shortest_distance_across_A": "The shortest distance between an atom of the substrate and one of the film.", "interface_dipole_eV": "How far joining raises the film's levels against the substrate's, from where a common vacuum level puts them."}, "search": ["the learned potential PET-MAD, with D3's dispersion, relaxed 128 placings of 4 pairs of endings, and has a work of separation of 2.39 J/m² for this one, against its own bare slabs", "Bi₂MoO₆ ends, before relaxing and in one cell of its face, in O₂, Mo at 1.0 Å, Bi₂O at 1.7 Å, O₇ at 2.1 Å (the cut goes through a plane of O₉, and leaves it partly filled, with O₂)", "SiO₂ ends, before relaxing and in one cell of its face, in O, SiO at 0.7 Å, SiO at 1.2 Å, O at 1.9 Å", "SiO₂ is chiral, and the search may have laid it in either hand"], "other_endings": ["with Bi₂MoO₆ ending in O₂, Bi at 0.4 Å, Mo at 1.0 Å, BiO at 1.7 Å (the cut goes through a plane of O₉, and leaves it partly filled, with O₂), the search's own cells rank 0.83 J/m² behind in the same DFT, and that pair was taken no further", "with SiO₂ ending in O, Si at 0.6 Å, O at 1.1 Å, O at 1.7 Å, the search's own cells rank 1.07 J/m² behind in the same DFT, and that pair was taken no further"], "bonding": "shortest distance across 1.63 Å (Si–O, the film's atom first); contacts within 1.17 times their covalent radii and 0.7 Å of both atoms' shortest: Si–O 3.7 per nm² at 1.63–1.68 Å, O–Bi 3.7 per nm² at 2.05–2.10 Å, O–Mo 0.9 per nm² at 2.44 Å", "structure": {"cell_A": [[5.473, 0.0, 0.0], [0.0, 19.539, 0.0], [0.0, 0.0, 56.0]], "symbols": "O O Mo Bi Bi O O O O O O O O Bi Bi O O Mo Mo O Bi O Bi O O O O O O O O O O Bi Bi Mo Mo Bi Bi O O O O O O O O O O Bi Bi O O Mo Mo O Bi O Bi O O O O O O O O O O Bi Bi Mo Mo Bi Bi O O O O O O O O O O Bi Bi O O Mo Mo O Bi O Bi O O O O O O O O O O Bi Bi Mo Mo Bi Bi O O O O O O O O O O Bi Bi O O Mo Mo O Bi O Bi O O O O O O O O Bi Bi Mo O O O Si O O O Si Si O O O Si O O O Si Si O O O Si O O O Si Si O O O Si O O O Si Si O O O Si O O O Si Si O O O Si O O O Si Si O O O Si O O O Si Si O O O Si O O O Si Si O O O Si O O O Si Si O O O Si O O O Si Si O O O Si O O O Si Si O O O Si O O O Si Si O O O Si O O O Si Si O O O Si O O O Si Si O O O Si O O O Si Si O O O Si O O O Si Si O O O Si O O O Si Si O O O Si O O O Si Si O O O Si O O O Si Si O O O Si O O O Si Si O O", "substrate_atoms": 144, "positions_from_the_learned_potential_A": [[3.65, 7.04, 7.91], [0.16, 5.18, 7.36], [5.08, 6.28, 8.54], [2.81, 11.96, 9.53], [0.2, 2.27, 9.35], [0.63, 7.69, 9.06], [0.79, 13.96, 9.22], [3.6, 3.03, 9.62], [1.78, 5.24, 9.53], [1.47, 10.36, 9.7], [4.47, 0.55, 9.84], [1.57, 0.43, 9.72], [4.08, 10.3, 9.79], [2.61, 8.44, 9.82], [0.21, 18.34, 10.08], [4.46, 5.44, 10.1], [4.04, 15.3, 10.13], [2.77, 4.37, 10.61], [5.34, 14.27, 10.66], [1.31, 3.13, 11.15], [2.8, 0.66, 11.47], [1.83, 12.81, 11.41], [5.44, 10.23, 11.48], [1.53, 8.38, 11.81], [4.36, 18.23, 11.83], [1.62, 18.22, 11.79], [4.28, 8.36, 11.87], [4.47, 12.76, 11.23], [0.66, 15.28, 11.95], [4.13, 3.13, 12.11], [2.78, 5.42, 12.09], [0.52, 1.04, 12.4], [3.26, 10.81, 12.46], [2.86, 16.43, 12.4], [0.1, 6.64, 12.37], [2.79, 12.48, 12.92], [0.07, 2.75, 13.05], [2.8, 8.71, 13.61], [0.03, 18.65, 13.67], [0.58, 4.41, 13.61], [3.45, 14.11, 13.43], [0.51, 9.78, 14.01], [1.47, 12.21, 14.04], [3.34, 19.48, 14.05], [2.03, 2.37, 14.11], [1.55, 6.95, 14.13], [4.35, 16.72, 14.15], [1.61, 16.67, 14.21], [4.28, 6.89, 14.22], [2.75, 5.15, 14.49], [0.08, 14.91, 14.51], [4.77, 2.1, 14.51], [4.2, 11.83, 14.6], [2.84, 1.27, 15.25], [0.1, 11.0, 15.34], [1.47, 0.44, 15.99], [2.81, 16.9, 16.08], [2.03, 10.17, 16.08], [0.02, 7.12, 16.1], [1.55, 5.38, 16.38], [4.35, 15.14, 16.38], [1.61, 15.09, 16.45], [4.28, 5.32, 16.46], [4.77, 9.9, 16.48], [0.6, 12.32, 16.54], [4.2, 0.06, 16.55], [3.25, 2.49, 16.59], [0.6, 17.61, 16.82], [3.25, 7.83, 16.89], [2.81, 13.27, 16.93], [0.02, 3.49, 16.95], [2.84, 9.52, 17.53], [0.1, 19.22, 17.6], [2.75, 5.72, 18.18], [0.08, 15.47, 18.19], [0.51, 1.38, 18.24], [3.34, 11.13, 18.31], [0.51, 6.71, 18.54], [1.47, 9.14, 18.58], [3.34, 16.42, 18.58], [2.03, 18.84, 18.65], [1.55, 3.88, 18.67], [4.35, 13.65, 18.68], [1.61, 13.6, 18.75], [4.28, 3.82, 18.75], [2.75, 2.08, 19.03], [0.08, 11.84, 19.04], [4.77, 18.57, 19.04], [4.2, 8.77, 19.13], [2.84, 17.74, 19.79], [0.1, 7.93, 19.88], [1.47, 16.91, 20.53], [2.81, 13.83, 20.62], [2.03, 7.1, 20.62], [0.02, 4.05, 20.64], [1.55, 2.31, 20.91], [4.35, 12.07, 20.92], [1.6, 12.09, 21.07], [4.29, 2.25, 21.0], [4.77, 6.82, 20.97], [0.59, 9.2, 21.2], [4.23, 16.38, 21.05], [3.24, 18.83, 21.23], [0.95, 14.65, 21.86], [3.18, 4.77, 21.36], [2.88, 10.15, 21.63], [0.02, 0.48, 21.59], [2.81, 6.43, 22.05], [0.04, 16.16, 22.25], [2.81, 2.6, 22.73], [0.18, 12.26, 22.79], [0.71, 17.73, 22.88], [3.33, 8.11, 22.79], [0.53, 3.71, 22.92], [1.37, 6.21, 23.02], [3.29, 13.36, 24.04], [2.16, 15.9, 25.05], [1.55, 0.81, 23.22], [4.37, 10.54, 23.28], [1.55, 10.57, 23.31], [4.25, 0.77, 23.33], [2.77, 18.69, 23.6], [0.17, 8.78, 23.45], [4.69, 15.65, 23.69], [4.14, 5.71, 23.51], [2.76, 14.26, 25.44], [0.01, 4.86, 24.26], [1.38, 13.4, 25.95], [2.54, 10.58, 25.99], [2.11, 4.44, 24.83], [0.37, 0.96, 26.0], [1.46, 18.68, 25.59], [3.83, 9.28, 27.12], [1.39, 8.88, 25.53], [4.58, 18.85, 26.98], [4.65, 3.63, 25.2], [0.37, 6.27, 25.41], [3.97, 14.25, 26.92], [2.63, 1.82, 25.78], [2.22, 6.99, 26.14], [0.26, 16.98, 26.0], [2.62, 3.54, 26.29], [3.77, 4.71, 27.33], [1.15, 3.68, 27.11], [4.63, 12.13, 48.64], [5.45, 7.8, 47.5], [1.41, 12.13, 47.02], [5.01, 8.97, 46.48], [2.7, 10.13, 45.88], [2.03, 11.58, 45.64], [3.84, 9.12, 45.36], [3.18, 12.56, 45.08], [0.82, 11.5, 44.57], [4.5, 9.65, 43.99], [0.21, 10.57, 43.4], [1.41, 9.65, 42.83], [5.06, 11.51, 42.25], [2.68, 12.54, 41.67], [2.04, 9.12, 41.44], [3.86, 11.56, 41.16], [3.22, 10.1, 40.93], [0.84, 9.07, 40.35], [4.49, 12.09, 39.77], [0.21, 8.13, 39.2], [1.41, 12.09, 38.63], [5.06, 9.07, 38.04], [2.68, 10.1, 37.47], [2.04, 11.56, 37.24], [3.86, 9.12, 36.96], [3.22, 12.54, 36.72], [0.84, 11.51, 36.15], [4.49, 9.65, 35.57], [0.21, 10.58, 35.0], [1.41, 9.65, 34.42], [5.06, 11.51, 33.84], [2.68, 12.54, 33.27], [2.04, 9.12, 33.04], [3.86, 11.57, 32.75], [3.23, 10.1, 32.54], [0.84, 9.12, 31.96], [4.45, 12.16, 31.37], [0.25, 8.13, 30.83], [1.29, 11.92, 30.17], [5.29, 9.0, 29.53], [2.84, 9.89, 29.51], [2.11, 11.24, 28.97], [3.89, 8.93, 28.71], [3.31, 12.26, 28.48], [1.28, 10.91, 27.63], [4.63, 17.02, 48.64], [5.45, 12.68, 47.5], [1.41, 17.02, 47.02], [5.01, 13.85, 46.48], [2.7, 15.02, 45.88], [2.03, 16.46, 45.64], [3.84, 14.01, 45.36], [3.18, 17.45, 45.08], [0.82, 16.39, 44.57], [4.5, 14.53, 43.99], [0.21, 15.46, 43.4], [1.41, 14.54, 42.83], [5.06, 16.39, 42.25], [2.68, 17.43, 41.67], [2.04, 14.0, 41.44], [3.86, 16.44, 41.16], [3.22, 14.98, 40.93], [0.84, 13.95, 40.35], [4.49, 16.98, 39.77], [0.21, 13.02, 39.2], [1.41, 16.98, 38.63], [5.06, 13.95, 38.04], [2.68, 14.98, 37.47], [2.04, 16.44, 37.24], [3.86, 14.0, 36.96], [3.22, 17.43, 36.72], [0.84, 16.39, 36.15], [4.49, 14.53, 35.57], [0.21, 15.46, 35.0], [1.41, 14.53, 34.42], [5.06, 16.39, 33.84], [2.68, 17.43, 33.27], [2.04, 14.0, 33.04], [3.86, 16.44, 32.76], [3.22, 14.98, 32.54], [0.9, 13.91, 31.87], [4.51, 16.95, 31.38], [0.21, 12.99, 30.72], [1.5, 16.76, 30.37], [5.12, 13.87, 29.46], [2.66, 14.75, 29.15], [2.11, 16.26, 28.95], [3.8, 13.79, 28.52], [3.37, 17.16, 28.49], [0.98, 16.3, 27.8], [4.63, 2.36, 48.64], [5.45, 17.57, 47.5], [1.41, 2.36, 47.02], [5.01, 18.74, 46.48], [2.7, 0.36, 45.88], [2.03, 1.81, 45.64], [3.84, 18.89, 45.36], [3.18, 2.79, 45.08], [0.82, 1.73, 44.57], [4.5, 19.42, 43.99], [0.21, 0.8, 43.4], [1.41, 19.42, 42.83], [5.06, 1.74, 42.25], [2.68, 2.77, 41.67], [2.04, 18.89, 41.44], [3.86, 1.79, 41.16], [3.22, 0.33, 40.93], [0.84, 18.84, 40.35], [4.49, 2.32, 39.77], [0.21, 17.9, 39.2], [1.41, 2.32, 38.63], [5.06, 18.84, 38.04], [2.68, 0.33, 37.47], [2.04, 1.79, 37.24], [3.86, 18.89, 36.96], [3.22, 2.77, 36.72], [0.84, 1.74, 36.15], [4.49, 19.42, 35.57], [0.21, 0.81, 35.0], [1.41, 19.42, 34.42], [5.06, 1.74, 33.84], [2.68, 2.77, 33.27], [2.04, 18.89, 33.04], [3.86, 1.79, 32.76], [3.22, 0.33, 32.53], [0.87, 18.79, 31.93], [4.5, 2.28, 31.37], [0.31, 17.76, 30.81], [1.49, 2.08, 30.36], [5.32, 18.61, 29.53], [3.0, 0.14, 29.14], [2.1, 1.47, 28.98], [4.06, 18.63, 28.52], [3.2, 2.6, 28.46], [0.89, 1.18, 27.99], [4.63, 7.25, 48.64], [5.45, 2.91, 47.5], [1.41, 7.25, 47.02], [5.01, 4.08, 46.48], [2.7, 5.25, 45.88], [2.03, 6.69, 45.64], [3.84, 4.24, 45.36], [3.18, 7.68, 45.08], [0.82, 6.62, 44.57], [4.5, 4.76, 43.99], [0.21, 5.69, 43.4], [1.41, 4.77, 42.83], [5.06, 6.62, 42.25], [2.68, 7.66, 41.67], [2.04, 4.23, 41.44], [3.86, 6.67, 41.16], [3.22, 5.21, 40.93], [0.84, 4.18, 40.35], [4.49, 7.21, 39.77], [0.21, 3.25, 39.2], [1.41, 7.21, 38.63], [5.06, 4.18, 38.04], [2.68, 5.21, 37.47], [2.04, 6.67, 37.24], [3.86, 4.23, 36.96], [3.22, 7.66, 36.72], [0.84, 6.62, 36.15], [4.49, 4.76, 35.57], [0.21, 5.69, 35.0], [1.41, 4.76, 34.42], [5.06, 6.62, 33.84], [2.68, 7.66, 33.27], [2.04, 4.23, 33.04], [3.86, 6.69, 32.76], [3.23, 5.22, 32.55], [0.87, 4.11, 31.94], [4.46, 7.29, 31.4], [0.31, 3.1, 30.81], [1.41, 7.06, 30.52], [5.19, 4.0, 29.58], [2.71, 4.99, 29.66], [2.17, 6.47, 29.23], [3.78, 4.1, 28.84], [3.47, 7.36, 28.82], [1.23, 6.55, 27.92]], "relaxed_positions_A": [[3.65, 7.04, 7.91], [0.16, 5.18, 7.36], [5.08, 6.28, 8.54], [2.81, 11.96, 9.53], [0.2, 2.27, 9.35], [0.63, 7.69, 9.06], [0.79, 13.96, 9.22], [3.6, 3.03, 9.62], [1.78, 5.24, 9.53], [1.47, 10.36, 9.7], [4.47, 0.55, 9.84], [1.57, 0.43, 9.72], [4.08, 10.3, 9.79], [2.61, 8.44, 9.82], [0.21, 18.34, 10.08], [4.46, 5.44, 10.1], [4.04, 15.3, 10.13], [2.77, 4.37, 10.61], [5.34, 14.27, 10.66], [1.31, 3.13, 11.15], [2.8, 0.66, 11.47], [1.83, 12.81, 11.41], [5.44, 10.23, 11.48], [1.53, 8.38, 11.81], [4.36, 18.23, 11.83], [1.62, 18.22, 11.79], [4.28, 8.36, 11.87], [4.47, 12.76, 11.23], [0.66, 15.28, 11.95], [4.13, 3.13, 12.11], [2.78, 5.42, 12.09], [0.52, 1.04, 12.4], [3.26, 10.81, 12.46], [2.86, 16.43, 12.4], [0.1, 6.64, 12.37], [2.79, 12.48, 12.92], [0.07, 2.75, 13.05], [2.8, 8.71, 13.61], [0.03, 18.65, 13.67], [0.58, 4.41, 13.61], [3.45, 14.11, 13.43], [0.51, 9.78, 14.01], [1.47, 12.21, 14.04], [3.34, 19.48, 14.05], [2.03, 2.37, 14.11], [1.55, 6.95, 14.13], [4.35, 16.72, 14.15], [1.61, 16.67, 14.21], [4.28, 6.89, 14.22], [2.75, 5.15, 14.49], [0.08, 14.91, 14.51], [4.77, 2.1, 14.51], [4.2, 11.83, 14.6], [2.84, 1.27, 15.25], [0.1, 11.0, 15.34], [1.47, 0.44, 15.99], [2.81, 16.9, 16.08], [2.03, 10.17, 16.08], [0.02, 7.12, 16.1], [1.55, 5.38, 16.38], [4.35, 15.14, 16.38], [1.61, 15.09, 16.45], [4.28, 5.32, 16.46], [4.77, 9.9, 16.48], [0.6, 12.32, 16.54], [4.2, 0.06, 16.55], [3.25, 2.49, 16.59], [0.6, 17.61, 16.82], [3.25, 7.83, 16.89], [2.81, 13.27, 16.93], [0.02, 3.49, 16.95], [2.84, 9.52, 17.53], [0.1, 19.22, 17.6], [2.75, 5.72, 18.18], [0.08, 15.47, 18.19], [0.51, 1.38, 18.24], [3.34, 11.13, 18.31], [0.51, 6.71, 18.54], [1.47, 9.14, 18.58], [3.34, 16.42, 18.58], [2.03, 18.84, 18.65], [1.55, 3.88, 18.67], [4.35, 13.65, 18.68], [1.61, 13.6, 18.75], [4.28, 3.82, 18.75], [2.75, 2.08, 19.03], [0.08, 11.84, 19.04], [4.77, 18.57, 19.04], [4.2, 8.77, 19.13], [2.84, 17.74, 19.79], [0.1, 7.93, 19.88], [1.47, 16.91, 20.53], [2.81, 13.83, 20.62], [2.03, 7.1, 20.62], [0.02, 4.05, 20.64], [1.55, 2.31, 20.91], [4.35, 12.07, 20.92], [1.6, 12.09, 21.06], [4.29, 2.25, 21.0], [4.77, 6.84, 20.98], [0.58, 9.21, 21.19], [4.24, 16.37, 21.05], [3.24, 18.84, 21.22], [0.97, 14.66, 21.85], [3.17, 4.77, 21.36], [2.87, 10.15, 21.64], [0.02, 0.48, 21.61], [2.81, 6.43, 22.06], [0.04, 16.16, 22.25], [2.8, 2.61, 22.74], [0.17, 12.27, 22.79], [0.71, 17.73, 22.88], [3.32, 8.11, 22.8], [0.54, 3.71, 22.93], [1.36, 6.2, 23.01], [3.27, 13.37, 24.02], [2.14, 15.9, 25.04], [1.55, 0.81, 23.23], [4.37, 10.54, 23.29], [1.54, 10.57, 23.31], [4.25, 0.77, 23.34], [2.76, 18.69, 23.62], [0.16, 8.78, 23.45], [4.7, 15.64, 23.69], [4.13, 5.7, 23.5], [2.75, 14.26, 25.43], [0.01, 4.85, 24.26], [1.38, 13.38, 25.96], [2.53, 10.57, 25.99], [2.11, 4.44, 24.81], [0.38, 0.96, 25.98], [1.47, 18.68, 25.59], [3.83, 9.27, 27.11], [1.39, 8.88, 25.52], [4.58, 18.84, 26.97], [4.64, 3.63, 25.19], [0.37, 6.25, 25.41], [3.97, 14.25, 26.91], [2.62, 1.81, 25.76], [2.21, 6.98, 26.15], [0.25, 16.98, 26.0], [2.62, 3.53, 26.27], [3.77, 4.7, 27.31], [1.15, 3.7, 27.09], [4.62, 12.14, 48.62], [5.45, 7.8, 47.49], [1.4, 12.14, 47.01], [5.01, 8.97, 46.46], [2.69, 10.14, 45.86], [2.03, 11.58, 45.62], [3.84, 9.13, 45.34], [3.18, 12.57, 45.07], [0.81, 11.51, 44.56], [4.5, 9.65, 43.98], [0.21, 10.58, 43.38], [1.41, 9.66, 42.82], [5.05, 11.51, 42.23], [2.68, 12.55, 41.66], [2.04, 9.12, 41.43], [3.86, 11.56, 41.14], [3.22, 10.1, 40.91], [0.84, 9.07, 40.34], [4.49, 12.1, 39.76], [0.21, 8.14, 39.19], [1.41, 12.1, 38.61], [5.05, 9.07, 38.03], [2.68, 10.1, 37.46], [2.04, 11.56, 37.23], [3.86, 9.12, 36.94], [3.22, 12.55, 36.71], [0.84, 11.51, 36.14], [4.49, 9.65, 35.56], [0.21, 10.58, 34.98], [1.41, 9.65, 34.41], [5.05, 11.51, 33.83], [2.68, 12.55, 33.26], [2.04, 9.12, 33.02], [3.86, 11.57, 32.74], [3.22, 10.11, 32.52], [0.83, 9.12, 31.95], [4.45, 12.16, 31.35], [0.25, 8.13, 30.82], [1.3, 11.92, 30.17], [5.3, 8.98, 29.51], [2.84, 9.89, 29.49], [2.11, 11.24, 28.97], [3.89, 8.92, 28.7], [3.3, 12.26, 28.46], [1.27, 10.91, 27.63], [4.62, 17.02, 48.62], [5.45, 12.69, 47.49], [1.4, 17.02, 47.01], [5.01, 13.86, 46.46], [2.69, 15.02, 45.86], [2.03, 16.47, 45.62], [3.84, 14.01, 45.34], [3.18, 17.45, 45.07], [0.81, 16.39, 44.56], [4.5, 14.54, 43.98], [0.21, 15.46, 43.38], [1.41, 14.54, 42.82], [5.05, 16.4, 42.23], [2.68, 17.43, 41.66], [2.04, 14.01, 41.43], [3.86, 16.45, 41.14], [3.22, 14.99, 40.91], [0.84, 13.96, 40.34], [4.49, 16.98, 39.76], [0.21, 13.02, 39.19], [1.41, 16.98, 38.61], [5.05, 13.96, 38.03], [2.68, 14.99, 37.46], [2.04, 16.45, 37.23], [3.86, 14.01, 36.94], [3.22, 17.43, 36.71], [0.84, 16.4, 36.14], [4.49, 14.54, 35.56], [0.21, 15.47, 34.98], [1.41, 14.54, 34.41], [5.05, 16.4, 33.83], [2.68, 17.43, 33.26], [2.04, 14.01, 33.02], [3.85, 16.45, 32.75], [3.22, 14.99, 32.52], [0.9, 13.92, 31.85], [4.51, 16.95, 31.36], [0.21, 12.99, 30.71], [1.5, 16.76, 30.36], [5.12, 13.86, 29.44], [2.65, 14.74, 29.14], [2.11, 16.26, 28.94], [3.8, 13.79, 28.51], [3.37, 17.15, 28.47], [0.98, 16.29, 27.8], [4.62, 2.37, 48.62], [5.45, 17.57, 47.49], [1.4, 2.37, 47.01], [5.01, 18.74, 46.46], [2.69, 0.37, 45.86], [2.03, 1.81, 45.62], [3.84, 18.9, 45.34], [3.18, 2.8, 45.07], [0.81, 1.74, 44.56], [4.5, 19.42, 43.98], [0.21, 0.81, 43.38], [1.41, 19.43, 42.82], [5.05, 1.74, 42.23], [2.68, 2.78, 41.66], [2.04, 18.89, 41.43], [3.86, 1.8, 41.14], [3.22, 0.33, 40.91], [0.84, 18.84, 40.34], [4.49, 2.33, 39.76], [0.21, 17.91, 39.19], [1.41, 2.33, 38.61], [5.05, 18.84, 38.03], [2.68, 0.33, 37.46], [2.04, 1.79, 37.23], [3.86, 18.89, 36.94], [3.22, 2.78, 36.71], [0.84, 1.75, 36.14], [4.49, 19.42, 35.56], [0.21, 0.81, 34.98], [1.41, 19.42, 34.41], [5.05, 1.74, 33.83], [2.68, 2.78, 33.26], [2.04, 18.89, 33.02], [3.85, 1.79, 32.75], [3.21, 0.33, 32.52], [0.87, 18.79, 31.91], [4.49, 2.29, 31.35], [0.31, 17.77, 30.8], [1.48, 2.08, 30.36], [5.31, 18.61, 29.51], [2.99, 0.13, 29.13], [2.1, 1.47, 28.98], [4.05, 18.62, 28.51], [3.19, 2.6, 28.45], [0.89, 1.2, 27.98], [4.62, 7.25, 48.62], [5.45, 2.92, 47.49], [1.4, 7.25, 47.01], [5.01, 4.09, 46.46], [2.69, 5.25, 45.86], [2.03, 6.7, 45.62], [3.84, 4.24, 45.34], [3.18, 7.68, 45.07], [0.81, 6.62, 44.56], [4.5, 4.77, 43.98], [0.21, 5.69, 43.38], [1.41, 4.77, 42.82], [5.05, 6.63, 42.23], [2.68, 7.66, 41.66], [2.04, 4.24, 41.43], [3.86, 6.68, 41.14], [3.22, 5.22, 40.91], [0.84, 4.19, 40.34], [4.49, 7.21, 39.76], [0.21, 3.25, 39.19], [1.41, 7.21, 38.61], [5.05, 4.19, 38.03], [2.68, 5.22, 37.46], [2.04, 6.68, 37.23], [3.86, 4.24, 36.94], [3.22, 7.66, 36.71], [0.84, 6.63, 36.14], [4.49, 4.77, 35.56], [0.21, 5.7, 34.98], [1.41, 4.77, 34.41], [5.05, 6.63, 33.83], [2.68, 7.66, 33.26], [2.04, 4.24, 33.02], [3.85, 6.69, 32.75], [3.22, 5.22, 32.53], [0.86, 4.12, 31.92], [4.45, 7.29, 31.38], [0.3, 3.11, 30.8], [1.42, 7.05, 30.52], [5.2, 3.99, 29.56], [2.7, 4.99, 29.65], [2.16, 6.47, 29.23], [3.78, 4.1, 28.83], [3.46, 7.36, 28.81], [1.22, 6.56, 27.93]], "largest_force_eV_per_A": 0.055}, "notes_on_the_results": {"warnings": ["Bi₂MoO₆'s bare levels, and so the dipole, are those of its partly filled plane, and may be far from a real surface's. So may the line-up, where the crystals hardly bond.", "The joined cell has rearranged, moving an atom of O in Bi₂MoO₆ by 2.2 Å, and another search could end elsewhere.", "The crystals have begun to react or mix, and the values include that. These atoms have lost at least half of their shortest bonds to their own crystal, and are bonded to the other: 1 Bi of Bi₂MoO₆ (from O to O) and 1 O of Bi₂MoO₆ (from Bi to Si).", "Alone, the slab of Bi₂MoO₆ has rearranged, moving an atom of O by 1.5 Å. Its bare levels are that slab's, and the work is measured against it.", "Alone, the slab of SiO₂ has rearranged, moving an atom of O by 2.5 Å. Its bare levels are that slab's, and the work is measured against it.", "The joined cell is the search's own, and wasn't started again from the lower bare film, so it may not be the lowest. A lower one would have a higher work, and could have another line-up and dipole.", "The comparison with measurements had each search's own bare slabs and joined cell, so it doesn't test a work that is found this way.", "The comparison with measurements had no search of the whole zone, and took every spin–orbit shift from r²SCAN, so it doesn't test how the edges of Bi₂MoO₆ are found here."]}, "run_times": ["structure search with the learned potential PET-MAD and D3 (324 atoms): 3,824 s on 16 vCPUs (AMD EPYC).", "r²SCAN+rVV10 potentials and edges of a bulk crystal in our DFT code, 2 runs (9 to 36 atoms): 8 to 11 s each on 16 vCPUs (AMD EPYC).", "HSE06 band edges of a bulk crystal in our DFT code (36 atoms): 47 s on 60 vCPUs (AMD EPYC).", "HSE06 band edges of a bulk crystal in our DFT code (9 atoms): 16 s on 16 vCPUs (AMD EPYC).", "r²SCAN+rVV10 relaxation of a slab in our DFT code, 3 runs (324 atoms): 404 to 1,583 s each on 60 vCPUs (AMD EPYC, Intel Xeon).", "r²SCAN+rVV10 single point of a slab in our DFT code, 3 runs (324 atoms): 208 to 324 s each on 60 vCPUs (AMD EPYC).", "r²SCAN+rVV10 relaxation of a slab in our DFT code, 4 runs (144 to 180 atoms): 254 to 1,008 s each on 16 vCPUs (AMD EPYC, Intel Xeon).", "r²SCAN+rVV10 single point of a slab in our DFT code, 4 runs (144 to 180 atoms): 88 to 203 s each on 16 vCPUs (AMD EPYC, Intel Xeon).", "r²SCAN+rVV10 relaxation of the film that starts from the table's slab in our DFT code (180 atoms): 597 s on 16 vCPUs (Intel Xeon).", "r²SCAN+rVV10 single point of the film that starts from the table's slab in our DFT code (180 atoms): 144 s on 16 vCPUs (Intel Xeon).", "HSE06 band edges of Bi₂MoO₆, at listed points and over the zone, in our DFT code (36 atoms): 37 s on 16 vCPUs (AMD EPYC).", "HSE06 band edges of Bi₂MoO₆ over the zone, without and with spin–orbit coupling, each started from r²SCAN, in our DFT code (36 atoms): 466 s on 16 vCPUs (Intel Xeon).", "HSE06 band edges of SiO₂, at listed points and over the zone, in our DFT code (9 atoms): 8 s on 16 vCPUs (AMD EPYC)."]}